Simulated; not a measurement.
{"material": "P-4m2 Si₃Ge(210) [diamond structure (310)] on Pnma AlO₂H(100)", "family": "junctions of semiconductors and insulators", "design": {"substrate": "AlO2H", "film": "Si3Ge", "fit": 1}, "method": "One abrupt interface between two stoichiometric slabs in vacuum, at 0 K, with the film strained to the substrate. Indices are on the axes of each space group's standard setting. Each crystal was relaxed beforehand in r²SCAN+rVV10 in VASP. The learned potential PET-MAD ranked its faces and endings, and with D3 chose the arrangement, and but for magnetic metals and some other magnets set the film's thinning and inner displacements and each slab's far face, which DFT holds as they are. r²SCAN+rVV10 in our DFT code (PAW, 480 eV, dipole correction) relaxed up to 6 Å on each side of the interface, and the same atoms of each slab alone, for up to three pairs of endings. The values are those of the pair with the highest work of separation less the cost of its two cuts, which is the potential's less what the bare slabs gain in DFT. Band edges are those of the unstrained bulk crystals in HSE06, plus any spin–orbit shift from r²SCAN in VASP, lined up by the atoms' potentials in each slab's middle, and followed to the interface along any field there.", "check_against_measurements": {"summary": "The valence offsets were compared with published measurements on 103 pairs, whatever face was measured, and the conduction offsets on 40, many of them derived from measured gaps. They were 0.91 and 0.93 eV off (root mean square). Half of the valence offsets were within 0.38 eV, but 19 missed by over 1 eV, and the worst by 3.9 eV. Sorted afterwards, those with a face that is said to be made neutral by a partly filled plane, or with a warning of a field, did no better than predicting no change, and those with a gap of over 6 eV were about 1.2 eV off. The work and the dipole are unchecked. About a fifth of the library was added after this comparison: most of its magnets, ordered alloys and semimetals, every crystal of over 24 atoms, and those with Pr, Nd or a noble gas.", "properties": {"valence offset": {"bar": "missed, with a mean error in a change of 0.92 eV, against a bar of 0.35 and 1.76 for predicting no change", "least_change_taken_as_resolved": "0.95 eV"}, "conduction offset": {"bar": "missed, with a mean error in a change of 0.70 eV, against a bar of 0.35 and 1.42 for predicting no change", "least_change_taken_as_resolved": "0.95 eV"}}}, "warnings": ["Under this face, Si₃Ge's ordered cell has planes with unlike shares of Si and Ge, where a random alloy's are alike. So its bare levels and the values belong to this ordering and ending, and needn't be the alloy's.", "Si₃Ge is a small ordered cell, which stands for a crystal whose mixed atoms are usually disordered. Its gap and band edges may differ from a random one's by a few tenths of an eV.", "Nothing tests how far the two crystals would react in time, or whether this interface could be grown. Other faces, endings or oxygen contents can give very different values."], "caution": "Some of these results are doubtful; see the notes after them.", "substrate": {"formula": "AlO2H", "space_group": "Pnma", "lattice_lengths_A": [9.377, 2.834, 4.359], "face": "(100)", "cells_in_the_ending": 1, "outer_planes_before_relaxing": "O, H at 0.3 Å, Al at 0.8 Å, O at 1.4 Å", "on_the_relaxed_bare_face": "each element's outermost atom lies at a depth of 0.0 Å for H, 0.4 Å for O and 1.4 Å for Al", "hse06_gap_eV": 7.85, "r2scan_rvv10_gap_without_spin_orbit_coupling_eV": 6.74, "spin_orbit_coupling_included": false, "bare_ionisation_energy_eV": 7.81, "bare_electron_affinity_eV": -0.04}, "film": {"formula": "Si3Ge", "space_group": "P-4m2", "lattice_lengths_A": [3.868, 3.868, 5.496], "face": "(210)", "cells_in_the_ending": 1, "outer_planes_before_relaxing": "Si, SiGe at 0.9 Å, Si₂ at 1.7 Å, SiGe at 2.6 Å (the cut goes through a plane of Si₂, and leaves it partly filled, with Si)", "on_the_relaxed_bare_face": "each element's outermost atom lies at a depth of 0.0 Å for Ge and 0.2 Å for Si", "note": "The lattice lengths are the unstrained crystal's, and the bare levels the strained film's.", "hse06_gap_eV": 0.82, "r2scan_rvv10_gap_without_spin_orbit_coupling_eV": 0.47, "spin_orbit_coupling_included": true, "bare_ionisation_energy_eV": 5.34, "bare_electron_affinity_eV": 4.51}, "fit": "1 cell of Si₃Ge(210) on 4 of AlO₂H(100), with [001] along [010], in 49.4 Å² and 186 atoms; the film is strained by +3.1% and +0.8% in the plane and −1.5% along its normal", "values": {"valence_offset_eV": 3.89, "conduction_offset_eV": -3.14, "work_of_separation_J_per_m2": 0.67, "shortest_distance_across_A": 1.74, "interface_dipole_eV": 1.41, "alignment": "straddling (type I), with the lower conduction edge in Si₃Ge and the higher valence edge in Si₃Ge"}, "standard_errors": {}, "definitions": {"valence_offset_eV": "The film's valence edge less the substrate's.", "conduction_offset_eV": "The film's conduction edge less the substrate's.", "work_of_separation_J_per_m2": "The energy to part the interface into two relaxed slabs, with the film still strained.", "shortest_distance_across_A": "The shortest distance between an atom of the substrate and one of the film.", "interface_dipole_eV": "How far joining raises the film's levels against the substrate's, from where a common vacuum level puts them."}, "search": ["the learned potential PET-MAD, with D3's dispersion, relaxed 32 placings, and has a work of separation of 0.69 J/m² for this one", "AlO₂H ends, before relaxing and in one cell of its face, in O, H at 0.3 Å, Al at 0.8 Å, O at 1.4 Å", "Si₃Ge ends, before relaxing and in one cell of its face, in Si, SiGe at 0.9 Å, Si₂ at 1.7 Å, SiGe at 2.6 Å (the cut goes through a plane of Si₂, and leaves it partly filled, with Si)", "Si₃Ge's indices are on its ordered cell's axes, and its (210) is the (310) face of its parent diamond structure", "the far face of Si₃Ge, away from the interface, is capped with hydrogen, which the count of atoms includes"], "other_endings": [], "bonding": "shortest distance across 1.74 Å (Si–O, the film's atom first); contacts within 1.17 times their covalent radii and 0.7 Å of both atoms' shortest: Si–O 2.0 per nm² at 1.74 Å", "structure": {"cell_A": [[5.668, 0.0, 0.0], [0.0, 8.719, 0.0], [0.0, 0.0, 56.0]], "symbols": "O H Al O O Al H O O H Al O O Al H O O H Al O O Al H O O H Al O O Al H O O H Al O O Al H O O H Al O O Al H O O H Al O O Al H O O H Al O O Al H O O H Al O O Al H O O H Al O O Al H O O H Al O O Al H O O H Al O O Al H O O H Al O O Al H O O H Al O O Al H O O H Al O O Al H O O H Al O O Al H O Si Ge Si Si Si Ge Si Si Si Ge Si Si Si Ge Si Si Si Ge Si Si Si Ge Si Si Si Ge Si Si Si Ge Si Si Si Ge Si Si Si Ge Si Si Si Ge Si Si Si Ge Si Si Si Ge Si Si H H H H H H", "substrate_atoms": 128, "positions_from_the_learned_potential_A": [[0.71, 0.56, 6.77], [0.71, 1.53, 6.74], [2.13, 4.17, 7.78], [0.71, 3.04, 8.18], [2.13, 0.9, 9.22], [0.71, 1.98, 9.69], [2.12, 3.99, 10.22], [2.13, 3.04, 10.54], [0.71, 1.31, 11.56], [0.71, 0.37, 11.9], [2.13, 2.38, 12.4], [0.71, 3.46, 12.91], [2.13, 1.28, 13.89], [0.71, 0.2, 14.4], [2.13, 2.55, 14.9], [2.13, 3.49, 15.24], [0.71, 0.87, 16.25], [0.71, 1.81, 16.59], [2.13, 4.16, 17.08], [0.71, 3.08, 17.6], [2.13, 0.9, 18.58], [0.71, 1.98, 19.09], [2.13, 3.99, 19.59], [2.13, 3.05, 19.93], [0.7, 1.32, 20.95], [0.72, 0.38, 21.28], [2.12, 2.39, 21.8], [0.69, 3.46, 22.33], [2.13, 1.28, 23.24], [0.71, 0.22, 23.73], [2.02, 2.9, 25.27], [2.13, 3.74, 24.8], [0.71, 4.92, 6.77], [0.71, 5.89, 6.74], [2.13, 8.53, 7.78], [0.71, 7.4, 8.18], [2.13, 5.26, 9.22], [0.71, 6.34, 9.69], [2.12, 8.35, 10.22], [2.13, 7.4, 10.54], [0.71, 5.67, 11.56], [0.71, 4.73, 11.9], [2.13, 6.74, 12.4], [0.71, 7.82, 12.91], [2.13, 5.64, 13.89], [0.71, 4.56, 14.4], [2.13, 6.91, 14.9], [2.13, 7.85, 15.24], [0.71, 5.23, 16.25], [0.71, 6.17, 16.59], [2.13, 8.52, 17.08], [0.71, 7.44, 17.6], [2.13, 5.26, 18.58], [0.71, 6.34, 19.09], [2.13, 8.35, 19.59], [2.13, 7.41, 19.93], [0.7, 5.67, 20.97], [0.69, 4.73, 21.3], [2.12, 6.71, 21.83], [0.7, 7.79, 22.31], [2.15, 5.6, 23.31], [0.76, 4.5, 23.82], [2.1, 7.25, 25.0], [2.12, 8.18, 24.7], [3.54, 0.56, 6.77], [3.54, 1.53, 6.74], [4.96, 4.17, 7.78], [3.54, 3.04, 8.18], [4.96, 0.9, 9.22], [3.54, 1.98, 9.69], [4.96, 3.99, 10.22], [4.96, 3.04, 10.54], [3.54, 1.31, 11.56], [3.54, 0.37, 11.9], [4.96, 2.38, 12.4], [3.54, 3.46, 12.91], [4.96, 1.28, 13.89], [3.54, 0.2, 14.4], [4.96, 2.55, 14.9], [4.96, 3.49, 15.24], [3.54, 0.87, 16.25], [3.54, 1.81, 16.59], [4.96, 4.16, 17.08], [3.54, 3.08, 17.6], [4.96, 0.9, 18.58], [3.54, 1.98, 19.09], [4.96, 3.99, 19.59], [4.96, 3.05, 19.93], [3.55, 1.32, 20.94], [3.52, 0.38, 21.26], [4.96, 2.36, 21.81], [3.56, 3.45, 22.31], [4.95, 1.25, 23.28], [3.52, 0.18, 23.7], [5.01, 3.19, 25.41], [4.95, 3.94, 24.79], [3.54, 4.92, 6.77], [3.54, 5.89, 6.74], [4.96, 8.53, 7.78], [3.54, 7.4, 8.18], [4.96, 5.26, 9.22], [3.54, 6.34, 9.69], [4.96, 8.35, 10.22], [4.96, 7.4, 10.54], [3.54, 5.67, 11.56], [3.54, 4.73, 11.9], [4.96, 6.74, 12.4], [3.54, 7.82, 12.91], [4.96, 5.64, 13.89], [3.54, 4.56, 14.4], [4.96, 6.91, 14.9], [4.96, 7.85, 15.24], [3.54, 5.23, 16.25], [3.54, 6.17, 16.59], [4.96, 8.52, 17.08], [3.54, 7.44, 17.6], [4.96, 5.26, 18.58], [3.54, 6.34, 19.09], [4.96, 8.35, 19.59], [4.96, 7.41, 19.93], [3.55, 5.67, 20.96], [3.56, 4.73, 21.28], [4.96, 6.78, 21.71], [3.54, 7.79, 22.28], [4.96, 5.73, 23.33], [3.49, 4.45, 23.78], [4.94, 6.48, 23.99], [4.89, 7.98, 24.72], [3.32, 5.45, 48.22], [0.33, 8.22, 47.39], [1.69, 3.98, 47.35], [2.99, 2.25, 46.45], [4.48, 6.59, 46.52], [0.24, 4.85, 45.67], [1.69, 0.44, 45.67], [3.08, 7.44, 44.82], [4.48, 3.09, 44.82], [0.24, 1.33, 43.97], [1.71, 5.7, 43.96], [3.09, 3.96, 43.11], [4.47, 8.32, 43.12], [0.25, 6.58, 42.26], [1.7, 2.22, 42.27], [3.08, 0.48, 41.41], [4.48, 4.84, 41.41], [0.25, 3.09, 40.56], [1.7, 7.45, 40.56], [3.08, 5.71, 39.71], [4.48, 1.35, 39.71], [0.25, 8.33, 38.86], [1.7, 3.97, 38.86], [3.08, 2.22, 38.01], [4.48, 6.58, 38.01], [0.25, 4.84, 37.15], [1.7, 0.48, 37.15], [3.08, 7.45, 36.3], [4.48, 3.09, 36.3], [0.25, 1.35, 35.45], [1.7, 5.71, 35.45], [3.08, 3.97, 34.6], [4.48, 8.32, 34.6], [0.25, 6.58, 33.74], [1.7, 2.22, 33.74], [3.08, 0.48, 32.89], [4.48, 4.84, 32.89], [0.25, 3.09, 32.04], [1.7, 7.45, 32.04], [3.07, 5.72, 31.22], [4.5, 1.33, 31.19], [0.27, 8.31, 30.28], [1.7, 4.01, 30.32], [3.09, 2.25, 29.52], [4.41, 6.56, 29.49], [0.22, 4.86, 28.59], [1.78, 0.52, 28.58], [3.09, 7.43, 27.72], [4.78, 2.82, 28.05], [0.45, 1.38, 26.76], [1.15, 6.26, 26.88], [5.09, 7.92, 26.43], [4.32, 4.58, 48.91], [2.79, 6.36, 49.26], [5.28, 0.6, 48.16], [1.21, 7.51, 48.41], [0.88, 3.42, 48.47], [3.79, 1.77, 47.61]], "relaxed_positions_A": [[0.71, 0.56, 6.77], [0.71, 1.53, 6.74], [2.13, 4.17, 7.78], [0.71, 3.04, 8.18], [2.13, 0.9, 9.22], [0.71, 1.98, 9.69], [2.12, 3.99, 10.22], [2.13, 3.04, 10.54], [0.71, 1.31, 11.56], [0.71, 0.37, 11.9], [2.13, 2.38, 12.4], [0.71, 3.46, 12.91], [2.13, 1.28, 13.89], [0.71, 0.2, 14.4], [2.13, 2.55, 14.9], [2.13, 3.49, 15.24], [0.71, 0.87, 16.25], [0.71, 1.81, 16.59], [2.13, 4.16, 17.08], [0.71, 3.08, 17.6], [2.13, 0.9, 18.58], [0.71, 1.98, 19.09], [2.13, 3.99, 19.59], [2.13, 3.05, 19.93], [0.71, 1.32, 20.94], [0.73, 0.38, 21.26], [2.12, 2.39, 21.81], [0.7, 3.47, 22.34], [2.12, 1.27, 23.22], [0.7, 0.2, 23.74], [2.06, 2.86, 25.25], [2.17, 3.68, 24.75], [0.71, 4.92, 6.77], [0.71, 5.89, 6.74], [2.13, 8.53, 7.78], [0.71, 7.4, 8.18], [2.13, 5.26, 9.22], [0.71, 6.34, 9.69], [2.12, 8.35, 10.22], [2.13, 7.4, 10.54], [0.71, 5.67, 11.56], [0.71, 4.73, 11.9], [2.13, 6.74, 12.4], [0.71, 7.82, 12.91], [2.13, 5.64, 13.89], [0.71, 4.56, 14.4], [2.13, 6.91, 14.9], [2.13, 7.85, 15.24], [0.71, 5.23, 16.25], [0.71, 6.17, 16.59], [2.13, 8.52, 17.08], [0.71, 7.44, 17.6], [2.13, 5.26, 18.58], [0.71, 6.34, 19.09], [2.13, 8.35, 19.59], [2.13, 7.41, 19.93], [0.7, 5.66, 20.96], [0.69, 4.71, 21.31], [2.12, 6.7, 21.84], [0.7, 7.78, 22.3], [2.17, 5.58, 23.29], [0.79, 4.52, 23.88], [2.08, 7.24, 24.97], [2.11, 8.17, 24.68], [3.54, 0.56, 6.77], [3.54, 1.53, 6.74], [4.96, 4.17, 7.78], [3.54, 3.04, 8.18], [4.96, 0.9, 9.22], [3.54, 1.98, 9.69], [4.96, 3.99, 10.22], [4.96, 3.04, 10.54], [3.54, 1.31, 11.56], [3.54, 0.37, 11.9], [4.96, 2.38, 12.4], [3.54, 3.46, 12.91], [4.96, 1.28, 13.89], [3.54, 0.2, 14.4], [4.96, 2.55, 14.9], [4.96, 3.49, 15.24], [3.54, 0.87, 16.25], [3.54, 1.81, 16.59], [4.96, 4.16, 17.08], [3.54, 3.08, 17.6], [4.96, 0.9, 18.58], [3.54, 1.98, 19.09], [4.96, 3.99, 19.59], [4.96, 3.05, 19.93], [3.55, 1.32, 20.93], [3.53, 0.38, 21.24], [4.97, 2.36, 21.82], [3.57, 3.45, 22.28], [4.94, 1.24, 23.27], [3.52, 0.17, 23.7], [5.03, 3.05, 25.29], [4.96, 3.87, 24.75], [3.54, 4.92, 6.77], [3.54, 5.89, 6.74], [4.96, 8.53, 7.78], [3.54, 7.4, 8.18], [4.96, 5.26, 9.22], [3.54, 6.34, 9.69], [4.96, 8.35, 10.22], [4.96, 7.4, 10.54], [3.54, 5.67, 11.56], [3.54, 4.73, 11.9], [4.96, 6.74, 12.4], [3.54, 7.82, 12.91], [4.96, 5.64, 13.89], [3.54, 4.56, 14.4], [4.96, 6.91, 14.9], [4.96, 7.85, 15.24], [3.54, 5.23, 16.25], [3.54, 6.17, 16.59], [4.96, 8.52, 17.08], [3.54, 7.44, 17.6], [4.96, 5.26, 18.58], [3.54, 6.34, 19.09], [4.96, 8.35, 19.59], [4.96, 7.41, 19.93], [3.56, 5.66, 20.94], [3.56, 4.71, 21.26], [4.96, 6.77, 21.72], [3.54, 7.77, 22.27], [4.97, 5.72, 23.34], [3.51, 4.43, 23.78], [4.95, 6.48, 24.0], [4.89, 7.99, 24.71], [3.27, 5.48, 48.2], [0.27, 8.26, 47.36], [1.64, 4.02, 47.32], [2.94, 2.29, 46.42], [4.43, 6.62, 46.49], [0.19, 4.89, 45.64], [1.64, 0.48, 45.64], [3.02, 7.48, 44.79], [4.43, 3.13, 44.79], [0.18, 1.37, 43.95], [1.65, 5.73, 43.94], [3.03, 3.99, 43.08], [4.41, 8.35, 43.09], [0.19, 6.62, 42.24], [1.65, 2.26, 42.24], [3.03, 0.51, 41.38], [4.43, 4.87, 41.39], [0.19, 3.13, 40.53], [1.65, 7.49, 40.53], [3.03, 5.74, 39.68], [4.43, 1.38, 39.68], [0.19, 8.36, 38.83], [1.65, 4.0, 38.83], [3.03, 2.26, 37.98], [4.43, 6.62, 37.98], [0.19, 4.87, 37.12], [1.65, 0.51, 37.12], [3.03, 7.49, 36.27], [4.43, 3.13, 36.27], [0.19, 1.38, 35.42], [1.65, 5.74, 35.42], [3.03, 4.0, 34.57], [4.43, 8.36, 34.57], [0.19, 6.62, 33.72], [1.65, 2.26, 33.72], [3.03, 0.51, 32.86], [4.43, 4.87, 32.86], [0.19, 3.13, 32.01], [1.65, 7.49, 32.01], [3.01, 5.75, 31.2], [4.47, 1.36, 31.15], [0.21, 8.31, 30.23], [1.63, 4.04, 30.3], [2.98, 2.26, 29.48], [4.33, 6.57, 29.45], [0.16, 4.91, 28.55], [1.75, 0.48, 28.56], [2.98, 7.36, 27.65], [4.78, 2.8, 28.12], [0.35, 1.34, 26.78], [1.06, 6.14, 26.69], [5.02, 7.87, 26.45], [4.27, 4.61, 48.88], [2.73, 6.4, 49.23], [5.23, 0.64, 48.13], [1.15, 7.55, 48.38], [0.83, 3.45, 48.44], [3.74, 1.8, 47.58]], "largest_force_eV_per_A": 0.073}, "notes_on_the_results": {"warnings": ["Si₃Ge's bare levels, and so the dipole, are those of its partly filled plane, and may be far from a real surface's. So may the line-up, where the crystals hardly bond.", "The crystals have begun to react or mix, and the values include that. These atoms have lost at least half of their shortest bonds to their own crystal, and are bonded to the other: 1 O of AlO₂H (from H to Si).", "Alone, the slab of Si₃Ge has rearranged, moving an atom of Si by 1.2 Å, much as in the joined cell. Its bare levels are that slab's, and the work is measured against it."]}, "run_times": ["structure search with the learned potential PET-MAD and D3 (186 atoms): 632 s on 16 vCPUs (AMD EPYC).", "r²SCAN+rVV10 potentials and edges of a bulk crystal in our DFT code, 2 runs (4 to 16 atoms): 4 to 8 s each on 16 vCPUs (AMD EPYC).", "HSE06 band edges of a bulk crystal in our DFT code, 2 runs (4 to 16 atoms): 5 to 7 s each on 16 vCPUs (AMD EPYC).", "r²SCAN+rVV10 relaxation of a slab in our DFT code, 3 runs (58 to 186 atoms): 79 to 333 s each on 16 vCPUs (AMD EPYC).", "r²SCAN+rVV10 single point of a slab in our DFT code, 3 runs (58 to 186 atoms): 27 to 137 s each on 16 vCPUs (AMD EPYC)."]}